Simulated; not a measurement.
{"film": "amorphous In–Zn oxide (In:Zn = 2:1)", "defect": "one added O", "method": "Plane-wave PAW DFT in our DFT code, at the one k-point (¼, ¼, ¼) and at the film's own fixed lattice. r²SCAN found the structures, with the middle of a smooth cutoff at 330 eV in the searches and then at 540 eV. HSE06, DD-PBE0 and HISS are single points at those structures, at 510 eV. DD-PBE0 has 1/ε∞ = 0.246 of exact exchange, by the film's calculated ε∞, and HISS is a double range-separated hybrid. An even number of electrons was relaxed without spin, and then tested for a lower magnetic state in r²SCAN, but in the hybrids only at a peroxide's saddles with a narrow gap. \"HSE06, relaxed\" is no single point, but has each structure converged again in HSE06. At each charge DFT relaxed starting structures about the site. Where a first round of those gave a form of the wanted sort, with an even number of electrons, a learned potential proposed more. The lowest form of that sort was taken, which needn't be the lowest in the cell. Where hops were searched, it then settled, step by step, into any lower minimum that it reaches with its charge kept, either over less than 0.2 eV or, if that minimum is no hop away, by a way no higher than its lowest hop. The film wasn't annealed about it. At −2 the added O is an oxide ion like the rest, and is taken to be the one that is left over when all O are matched to the perfect film's sites by the least movement. At 0 two O are bonded, as a peroxide. The first starts lay within about 3.5 Å of the chosen O, and were followed wherever they relaxed to. The charge −1, which has one hole within 4.2 Å of the added O, was searched from their forms. A single hole counts as trapped if two atoms have at least 0.45 of its spin in r²SCAN, by Hirshfeld's moments. r²SCAN tends to spread a hole, and to distort the film too little about it. It may find none where a hybrid would, and the hybrids' single points may bind one too weakly. That, or a missed form, would make the correlation energy U too low. So a hole was also relaxed in HSE06 directly, with the metals pushed back from one O near the defect, and the spin set there. It began from r²SCAN's lowest minimum, or from the form with no hole, and r²SCAN's starts may include its result. In \"HSE06, relaxed\", levels and comparisons between sites take the lower of the two forms, unless that hole went over 4.2 Å away. Where it's over 0.1 eV the lower, those comparisons leave out the other methods' values that involve this charge, as a film's means always do. They leave out those values in every method where HSE06's hole didn't stay at the defect, and r²SCAN's lies over 0.2 eV above one that spread or went elsewhere. A hop moves the defect by over 1.5 Å, or changes which anions are bonded to each other. It keeps its charge all the way, and in r²SCAN has a barrier back of at least 0.15 eV. Ways on which the charge leaves for a band weren't aimed at, and don't count. An oxide ion often moves by pushing on the next, so any O within 3 Å of it may make that move. But where the spare's own place moves no more than 1.5 Å, it's called a rearrangement, and isn't ranked among the ion's hops. A peroxide's paths were searched without spin, so a lower one on which its two holes part would be missed. A hop's barrier is r²SCAN's highest saddle over the start, with no zero-point energy or correction for images. Where it has several, those within 0.1 eV of that one were tested too, and some lower ones, as where its prefactor is large. So was every saddle at which a peroxide's bond is over 1.6 Å long, or shared with a third O, as the hybrids raise those. Its rate adds the waiting time over any of them that lengthens the wait by a quarter or more in some method. An untested one may still be the slowest. A rate is along that one way, and counts no time in any minimum but the start. A hop's end may fall further. A single hop may be undone, so these aren't the activation energies of diffusion. Rates are from harmonic transition-state theory with quantum modes and no thermal expansion, times Skodje and Truhlar's tunnelling factor for a parabolic barrier. A prefactor is one saddle's rate divided by exp(−barrier/kT), so it includes the zero-point energy, which the barrier leaves out. Every method's rate has r²SCAN's prefactor, in which any other mode within 15 cm⁻¹ of zero counts as 15. A hop is a site's lowest of its sort in r²SCAN, even where the defect would sooner ionise. A site has no value where none of that sort was converged, and may have none where its search suggests a lower one, so those that have one needn't be typical. Nor has it one in a method in which the hop is shallow, with a filled level at its start or a counted saddle over the conduction edge or within 0.3 eV of it. Of a site's hops that end with the same sort of bonds among anions, only the lowest counts, and none does where a lower way was left unjoined. Two sites that lead to one form and hop count once. Each quantity is over the sites that have it in all the methods shown, if there are at least four, and a method that lacks over a fifth of its sites isn't shown. Any groups are by the metals about the defect's anion at the start.", "film's_making": "The film is modelled by 8 cubic, periodic and stoichiometric cells of 168 atoms, with no surface and no hydrogen of their own. A learned potential cooled each from a melt, at 30 K/ps from 1,900 to 700 K, at no pressure. Most compositions were cooled more slowly, but those like this one then tend to crystallise. r²SCAN relaxed the cells to zero pressure, though a cube keeps a shear stress of about 1 GPa, and aged them: it put a vacancy (neutral, and +2) or a proton at each O, or a hydride beside each metal atom, relaxed, undid that and relaxed again, and kept any form that was over 0.04 eV lower with no O–O or metal–metal bond. A wider search can still find lower ones. A sputtered or ALD film isn't made so, and its structure may differ.", "known_errors": {"hops": "At 14 sites of seven such defects in two compositions, r²SCAN's search was repeated with about twice the starts and paths. Two, of F and Cl in an O's place, found lower starts and hadn't ended. Of the others' 14 lowest barriers, eight stayed within 0.05 eV, and six fell, by 3 to 23%, so a lower hop is often missed. Converged again in cells four times as large, in r²SCAN at the lower cutoff, 13 barriers moved by 0.06 eV (root mean square; 4% of their mean), and one of them by about 20%. Another, which moves 26 atoms, didn't converge there. At the same structures, 94 r²SCAN barriers, none of them O₂'s, differed in VASP by 0.05 eV (root mean square; 4% of their mean), and the oxide ion's by 9%. Against the RPA at the same structures, 131 barriers of F, Cl, N₂ and the oxide ion differed by 8% in r²SCAN, 4% in HSE06, 5% in DD-PBE0 and 14% in HISS (root mean squares, over their mean of 1.3 eV). But 31 of a peroxide were on average 5% under the RPA's in r²SCAN, and 28% over it in HSE06, 33% in DD-PBE0 and 55% in HISS. These defects' prefactors weren't tested, and nor was the harmonic approximation."}, "lab_check": {"hops": "We know of no measured barrier or rate that is surely this defect's, so these values are unchecked."}, "density_g/cm³": 6.48, "sites": "16 in 8 cells, each an O that was chosen at random, apart from its cell's others", "of_which_are_in_a_lower_form_of_their_cell,_to_which_the_defect_led,_and_needn't_be_typical": 5, "sites_at_which_a_hop_was_found,_by_charge": {"−2": 16, "0": 16}, "the barrier of the lowest hop found at charge −2 (the spare oxide ion moves on), in eV": {"sites": 11, "mean": {"r²SCAN": 0.89, "HSE06": 0.9, "DD-PBE0": 0.9, "HISS": 0.95, "HSE06, relaxed": 0.89}, "standard_deviation": {"r²SCAN": 0.32, "HSE06": 0.34, "DD-PBE0": 0.34, "HISS": 0.41, "HSE06, relaxed": 0.34}, "least": {"r²SCAN": 0.25, "HSE06": 0.19, "DD-PBE0": 0.19, "HISS": 0.12, "HSE06, relaxed": 0.2}, "most": {"r²SCAN": 1.46, "HSE06": 1.35, "DD-PBE0": 1.36, "HISS": 1.49, "HSE06, relaxed": 1.35}, "HSE06's_mean_by_the_metals": {"In2Zn2": "0.77 at 4 sites", "In4": "1.18 at 3 sites"}, "note": "At 9 of them, in some method and with electrons at the conduction edge, the defect may sooner change its charge."}, "log10 of the rate per second of the lowest hop found at charge −2 (the spare oxide ion moves on), at 100 °C": {"sites": 11, "mean": {"r²SCAN": 1.2, "HSE06": 1.2, "DD-PBE0": 1.2, "HISS": 0.5, "HSE06, relaxed": 1.3}, "standard_deviation": {"r²SCAN": 4.4, "HSE06": 4.4, "DD-PBE0": 4.5, "HISS": 5.0, "HSE06, relaxed": 4.4}}, "log10 of the rate per second of the lowest hop found at charge −2 (the spare oxide ion moves on), at 250 °C": {"sites": 11, "mean": {"r²SCAN": 4.6, "HSE06": 4.6, "DD-PBE0": 4.6, "HISS": 4.2, "HSE06, relaxed": 4.7}, "standard_deviation": {"r²SCAN": 3.2, "HSE06": 3.2, "DD-PBE0": 3.2, "HISS": 3.5, "HSE06, relaxed": 3.2}}, "log10 of the rate per second of the lowest hop found at charge −2 (the spare oxide ion moves on), at 400 °C": {"sites": 11, "mean": {"r²SCAN": 6.5, "HSE06": 6.5, "DD-PBE0": 6.5, "HISS": 6.2, "HSE06, relaxed": 6.6}, "standard_deviation": {"r²SCAN": 2.5, "HSE06": 2.5, "DD-PBE0": 2.5, "HISS": 2.7, "HSE06, relaxed": 2.5}}, "the barrier of the lowest hop found at charge 0 (the O–O bond passes to another pair of O), in eV": {"sites": 14, "mean": {"r²SCAN": 1.0, "HSE06": 1.44, "DD-PBE0": 1.45, "HISS": 1.82, "HSE06, relaxed": 1.44}, "standard_deviation": {"r²SCAN": 0.26, "HSE06": 0.3, "DD-PBE0": 0.3, "HISS": 0.36, "HSE06, relaxed": 0.3}, "least": {"r²SCAN": 0.58, "HSE06": 1.01, "DD-PBE0": 1.02, "HISS": 1.31, "HSE06, relaxed": 1.01}, "most": {"r²SCAN": 1.41, "HSE06": 1.84, "DD-PBE0": 1.85, "HISS": 2.29, "HSE06, relaxed": 1.86}, "note": "At 14 of them, in some method and with electrons at the conduction edge, the defect may sooner change its charge."}, "log10 of the rate per second of the lowest hop found at charge 0 (the O–O bond passes to another pair of O), at 100 °C": {"sites": 14, "mean": {"r²SCAN": 0.3, "HSE06": -5.7, "DD-PBE0": -5.7, "HISS": -10.7, "HSE06, relaxed": -5.6}, "standard_deviation": {"r²SCAN": 2.8, "HSE06": 3.2, "DD-PBE0": 3.2, "HISS": 4.0, "HSE06, relaxed": 3.2}}, "log10 of the rate per second of the lowest hop found at charge 0 (the O–O bond passes to another pair of O), at 250 °C": {"sites": 14, "mean": {"r²SCAN": 4.1, "HSE06": -0.2, "DD-PBE0": -0.2, "HISS": -3.8, "HSE06, relaxed": -0.1}, "standard_deviation": {"r²SCAN": 1.8, "HSE06": 2.1, "DD-PBE0": 2.1, "HISS": 2.6, "HSE06, relaxed": 2.1}}, "log10 of the rate per second of the lowest hop found at charge 0 (the O–O bond passes to another pair of O), at 400 °C": {"sites": 14, "mean": {"r²SCAN": 6.2, "HSE06": 2.9, "DD-PBE0": 2.8, "HISS": 0.1, "HSE06, relaxed": 2.9}, "standard_deviation": {"r²SCAN": 1.3, "HSE06": 1.5, "DD-PBE0": 1.5, "HISS": 1.9, "HSE06, relaxed": 1.5}}}